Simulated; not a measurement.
{"formula": "K2Rh2GeO6", "space_group": "C2/m", "property": "orbital make-up of the electronic states", "method": {"name": "r²SCAN, with Löwdin's projections of the states", "program": "our DFT code", "known_error": "In our tests on 61 crystals, our DFT code and VASP agreed within 0.05 eV on a centre and 1 point on a share nine times in ten, but another choice of orbitals often changes a share by 10 to 60% of itself, and typically moves a centre by 0.1 eV, or by 0.3 for an early metal's d and 0.7 for a metal's p."}, "notes": ["Our DFT code projects the states on free atoms' orbitals, made orthogonal by Löwdin's method, and our own script averages over energy, so counts and shares are approximate.", "A shell's centre is the mean energy of the middle 80% of its filled states, over all its element's atoms, and its marks are the means around their 10% and 90% points. Its count includes its share of the bonds, so a formally empty shell has one too.", "What a shell has below the lowest energy that is counted, as in the 2s bands of N, O and F, is left out, so its count can be short.", "Energies are from the valence-band top, and states are counted down to −12 eV, or −17 for K 3p and Ge 4s. A shell may have gaps between its marks, so its centre is a mean and needn't be a level. Weight in a distant band can pull a mark far out, and the centre too.", "The shares of the highest filled and the lowest empty state are means over any states that are degenerate with them. Those within 0.3 eV can differ, since a flatter band nearby can outweigh that state.", "The rest of the states lies in shells that aren't named, such as most elements' outer s, or in no orbital, as between the atoms. Most metals' empty p shells aren't projected on, so their neighbours' counts and shares take in part of that weight.", "The remaining notes are on the crystal's structure and ground state.", "In our tests on compounds of Rh, Ir, Pd, Pt or Au with oxygen or a halogen, the gap in r²SCAN was typically 30 to 50% narrower than HSE06's, which may itself be too wide."], "structure": {"cell": {"a": 5.259, "b": 9.13, "c": 6.337, "beta": 107.7}, "sites": [["K", "4g", 0, 0.1719, 0], ["Rh", "4h", 0, 0.3335, 0.5], ["Ge", "2c", 0, 0, 0.5], ["O", "4i", 0.2568, 0, 0.3352], ["O", "8j", 0.2189, 0.159, 0.6653]], "relaxed_in": "r²SCAN", "starting_structure": "a guess, made by putting other elements into another crystal's structure, and relaxing or resizing it with learned potentials"}, "values": {"filled_shells": {"K 3p": {"electrons_per_atom": 5.9, "centre_eV": -13.56, "lower_mark_eV": -14.2, "upper_mark_eV": -13.1}, "Rh 4d": {"electrons_per_atom": 7.3, "centre_eV": -2.01, "lower_mark_eV": -5.8, "upper_mark_eV": -0.1}, "Ge 4s": {"electrons_per_atom": 0.7, "centre_eV": -7.81, "lower_mark_eV": -8.6, "upper_mark_eV": -1.5}, "Ge 4p": {"electrons_per_atom": 0.9, "centre_eV": -5.76, "lower_mark_eV": -6.6, "upper_mark_eV": -2.3}, "O 2p": {"electrons_per_atom": 4.9, "centre_eV": -4.03, "lower_mark_eV": -6.4, "upper_mark_eV": -1.6}}, "shares_within_0.3_eV_of_the_valence_band_top_percent": {"Rh 4d": 75, "O 2p": 23, "Ge 4p": 1, "the rest": 1}, "shares_within_0.3_eV_of_the_conduction_band_bottom_percent": {"Rh 4d": 58, "O 2p": 24, "Ge 4p": 5, "the rest": 13}, "shares_of_the_highest_filled_state_percent": {"Rh 4d": 76, "O 2p": 23, "the rest": 1}, "shares_of_the_lowest_empty_state_percent": {"Rh 4d": 59, "O 2p": 20, "Ge 4p": 6, "the rest": 16}}, "ground_state": {"method": "r²SCAN", "program": "our DFT code", "energy_above_hull_meV_per_atom": 0, "magnetic_order": "none"}, "notes_on_the_results": {"notes": ["The highest energy at which K 3p holds most of the states is −13.03 eV, and the next band begins 4.35 eV above that."]}, "run_times": {"this_property": ["Our DFT code, r²SCAN single point with density of states (11 atoms, 144 k-points, 1,521-point k-mesh for the density of states): 30 s on 16 vCPUs (Intel Xeon)."]}}